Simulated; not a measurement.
{"series": "Adsorption of the hydrides of Si, P, S and Cl on bare β-Si₃N₄(10-10)", "what_changes": "the element", "about": "These values are gathered from the members' own records, and the series may have further members that aren't given here. A pair of members is compared in the methods that have both. The methods disagree on it if two put it in opposite orders, each by more than any stated margin, and it's otherwise too close to tell if one is within that margin. Signs are counted likewise. A percentage is null where the mean size is within the margin. Agreement between methods doesn't show that they're right.", "quantities": [{"quantity": "adsorption energy, in eV", "methods_and_checks": ["Plane-wave PAW DFT, with one adsorbate in a periodic slab's cell. A learned potential proposed the poses, r²SCAN+rVV10 relaxed the best, and the other functionals took its lowest structure, which they relaxed again on metals and left as it was elsewhere, so another form may be lower in them. Each value is for the lowest structure found in which the adsorbate stays whole, counted from the clean slab and the free adsorbate, and is negative for binding. A member that reacted in every start, or in effect in its lowest structure, is missing. Reactions weren't searched for and no barrier was calculated, so a member with no remark on a lower product may be only metastable too. Members can also differ in their cell, as each one's coverage shows, and unlike surfaces in their slab's thickness and in how fully they're ended."], "members": [{"member": "SiH4", "note": "0.8 per nm²; H partly bonded to the surface's Si at 1.76 Å; the search also met a lower product of a reaction, at -3.73 eV in r²SCAN+rVV10; its class is unchecked against measurements", "r²SCAN+rVV10": -0.64, "rev-vdW-DF2": -0.6, "RPBE-D3": -0.57, "HSE06-D3": -0.75, "ωB97M-V": -0.64}, {"member": "PH3", "note": "0.8 per nm²; P bonded to the surface's Si at 2.34 Å; its class is unchecked against measurements", "r²SCAN+rVV10": -1.32, "rev-vdW-DF2": -1.22, "RPBE-D3": -1.21, "HSE06-D3": -1.44, "ωB97M-V": -1.23}, {"member": "H2S", "note": "0.8 per nm²; S bonded to the surface's Si at 2.37 Å; its class is unchecked against measurements", "r²SCAN+rVV10": -1.16, "rev-vdW-DF2": -1.09, "RPBE-D3": -1.06, "HSE06-D3": -1.25, "ωB97M-V": -1.11}, {"member": "HCl", "note": "0.8 per nm²; Cl bonded to the surface's Si at 2.48 Å; the search also met a lower product of a reaction, at -4.26 eV in r²SCAN+rVV10; its class is unchecked against measurements", "r²SCAN+rVV10": -0.66, "rev-vdW-DF2": -0.6, "RPBE-D3": -0.57, "HSE06-D3": -0.69, "ωB97M-V": -0.65}], "agreement": {"margin": 0.05, "all methods": {"on_each_member's_sign": {"agree": 4, "disagree": 0}, "on_each_pair's_order": {"agree": 5, "disagree": 0, "too_close_to_tell": 1}}, "rev-vdW-DF2 against r²SCAN+rVV10": {"on_each_member's_sign": {"agree": 4, "disagree": 0}, "on_each_pair's_order": {"agree": 5, "disagree": 0, "too_close_to_tell": 1}, "mean_difference": 0.0675, "mean_absolute_difference_as_percent_of_the_mean_size": 7.1, "mean_absolute_difference_in_changes_between_members_as_percent_of_their_mean_size": 7.5}, "RPBE-D3 against r²SCAN+rVV10": {"on_each_member's_sign": {"agree": 4, "disagree": 0}, "on_each_pair's_order": {"agree": 5, "disagree": 0, "too_close_to_tell": 1}, "mean_difference": 0.0925, "mean_absolute_difference_as_percent_of_the_mean_size": 9.8, "mean_absolute_difference_in_changes_between_members_as_percent_of_their_mean_size": 5.1}, "HSE06-D3 against r²SCAN+rVV10": {"on_each_member's_sign": {"agree": 4, "disagree": 0}, "on_each_pair's_order": {"agree": 5, "disagree": 0, "too_close_to_tell": 1}, "mean_difference": -0.0875, "mean_absolute_difference_as_percent_of_the_mean_size": 9.3, "mean_absolute_difference_in_changes_between_members_as_percent_of_their_mean_size": 11.4}, "ωB97M-V against r²SCAN+rVV10": {"on_each_member's_sign": {"agree": 4, "disagree": 0}, "on_each_pair's_order": {"agree": 5, "disagree": 0, "too_close_to_tell": 1}, "mean_difference": 0.0375, "mean_absolute_difference_as_percent_of_the_mean_size": 4.0, "mean_absolute_difference_in_changes_between_members_as_percent_of_their_mean_size": 12.2}}}]}